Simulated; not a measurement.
{"formula": "SrNiAl9", "space_group": "P6_3/mmc", "property": "orbital make-up of the electronic states", "method": {"name": "r²SCAN, with Löwdin's projections of the states", "program": "our DFT code", "known_error": "In our tests on 61 crystals, our DFT code and VASP agreed within 0.05 eV on a centre and 1 point on a share nine times in ten, but another choice of orbitals often changes a share by 10 to 60% of itself, and typically moves a centre by 0.1 eV, or by 0.3 for an early metal's d and 0.7 for a metal's p."}, "notes": ["Our DFT code projects the states on free atoms' orbitals, made orthogonal by Löwdin's method, and our own script averages over energy, so counts and shares are approximate.", "A shell's centre is the mean energy of the middle 80% of its filled states, over all its element's atoms, and its marks are the means around their 10% and 90% points. Its count includes its share of the bonds, so a formally empty shell has one too.", "Energies are from the Fermi level, and states are counted down to −12 eV, or −17 for Al 3p. A shell may have gaps between its marks, so its centre is a mean and needn't be a level. Weight in a distant band can pull a mark far out, and the centre too.", "Densities of states are of both spins, and are converged to about 5%, except beside narrow peaks and in dips. Those at the Fermi level are averaged over about 0.1 eV, so beside a steep edge they take in its tail.", "The rest of the states lies in shells that aren't named, such as most elements' outer s, or in no orbital, as between the atoms. Most metals' empty p shells aren't projected on, so their neighbours' counts and shares take in part of that weight.", "The empty d shell of Sr is projected on for the shares, and not for the counts.", "The d shell of Sr is wide enough to take in part of the neighbours' states, so its weight at the Fermi level can be too high."], "structure": {"cell": {"a": 7.568, "c": 7.99}, "sites": [["Sr", "2b", 0, 0, 0.25], ["Ni", "2c", "1/3", "2/3", 0.25], ["Al", "6h", 0.5214, 0.0428, 0.25], ["Al", "12k", 0.2108, 0.4216, 0.0137]], "relaxed_in": "r²SCAN", "starting_structure": "a guess, made by putting other elements into another crystal's structure, and relaxing or resizing it with learned potentials"}, "values": {"filled_shells": {"Ni 3d": {"electrons_per_atom": 8.9, "centre_eV": -3.07, "lower_mark_eV": -4.3, "upper_mark_eV": -1.9}, "Al 3p": {"electrons_per_atom": 2.2, "centre_eV": -3.85, "lower_mark_eV": -8.2, "upper_mark_eV": -0.9}}, "states_at_the_fermi_level_per_eV_per_atom": 0.28, "mean_states_per_eV_per_atom_in_ranges_from_the_fermi_level": {"−1.5 to 0 eV": 0.32, "−0.3 to 0 eV": 0.3, "0 to 0.3 eV": 0.31, "0 to 1.5 eV": 0.38}, "shares_at_the_fermi_level_percent": {"Al 3p": 55, "Sr 4d": 10, "Ni 3d": 7, "the rest": 28}, "states_at_the_fermi_level_per_eV_per_atom_of_its_element": {"Sr 4d": 0.3, "Ni 3d": 0.22, "Al 3p": 0.19}}, "ground_state": {"method": "r²SCAN", "program": "our DFT code", "energy_above_hull_meV_per_atom": 5, "magnetic_order": "none"}, "notes_on_the_results": {"notes": ["Within 1.5 eV of the Fermi level the density of states, per eV and atom and averaged over about 0.1 eV, is highest (0.52) at +0.65 eV. Within 1.5 eV of the Fermi level it is lowest (0.26) at +1.10 eV."]}, "run_times": {"this_property": ["Our DFT code, r²SCAN single point with density of states, 2 runs (22 atoms, 180 k-points, 900-point k-mesh for the density of states): 18 to 22 s each on 16 vCPUs (AMD EPYC).", "Of these, the runs added for the analysis of the shells (methods run: r²SCAN) used 5.9 vCPU-minutes.", "Of these, the runs added for the analysis of the Fermi level (methods run: r²SCAN) used 4.8 vCPU-minutes.", "A calculation may also rest on runs that weren't added for it."]}}